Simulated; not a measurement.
{"series": "Adsorption of CF on bare oxides", "what_changes": "the oxide", "about": "These values are gathered from the members' own records, and the series may have further members that aren't given here. A pair of members is compared in the methods that have both. The methods disagree on it if two put it in opposite orders, each by more than any stated margin, and it's otherwise too close to tell if one is within that margin. Signs are counted likewise. A percentage is null where the mean size is within the margin. Agreement between methods doesn't show that they're right.", "quantities": [{"quantity": "adsorption energy, in eV", "methods_and_checks": ["Plane-wave PAW DFT, with one adsorbate in a periodic slab's cell. A learned potential proposed the poses, r²SCAN+rVV10 relaxed the best, and the other functionals took its lowest structure, which they relaxed again on metals and left as it was elsewhere, so another form may be lower in them. Each value is for the lowest structure found in which the adsorbate stays whole, counted from the clean slab and the free adsorbate, and is negative for binding. A member that reacted in every start, or in effect in its lowest structure, is missing. Reactions weren't searched for and no barrier was calculated, so a member with no remark on a lower product may be only metastable too. Members can also differ in their cell, as each one's coverage shows, and unlike surfaces in their slab's thickness and in how fully they're ended."], "members": [{"member": "bare α-Al₂O₃(0001)", "note": "0.7 per nm²; C bonded to the surface's Al at 1.91 Å; the search also met a lower product of a reaction, at -2.81 eV in r²SCAN+rVV10; its class is unchecked against measurements", "r²SCAN+rVV10": -1.75, "rev-vdW-DF2": -1.64, "RPBE-D3": -1.48, "HSE06-D3": -1.65, "ωB97M-V": -1.4}, {"member": "bare anatase TiO₂(101)", "note": "0.9 per nm²; C bonded to the surface's O at 1.23 Å, with 1 Ti–O bond of the slab opened; on a denser k-mesh than usual; this state may have a partly filled band, so its energy may depend more than usual on the coverage; the search also met a lower product of a reaction, at -4.44 eV in r²SCAN+rVV10; that product may have a partly filled band, so its energy may depend more than usual on the coverage; its class is unchecked against measurements; its own record has a doubt", "r²SCAN+rVV10": -3.05, "rev-vdW-DF2": -3.12, "RPBE-D3": -2.85}, {"member": "bare monoclinic ZrO₂(-111)", "note": "0.8 per nm²; C bonded to the surface's Zr at 2.27 Å, with 1 Zr–O bond of the slab opened; the search also met a lower product of a reaction, at -4.04 eV in r²SCAN+rVV10; its class is unchecked against measurements", "r²SCAN+rVV10": -2.62, "rev-vdW-DF2": -2.51, "RPBE-D3": -2.29, "HSE06-D3": -2.71, "ωB97M-V": -2.29}, {"member": "bare monoclinic HfO₂(-111)", "note": "0.8 per nm²; C bonded to the surface's Hf at 2.25 Å, with 1 Hf–O bond of the slab opened; the search also met a lower product of a reaction, at -3.98 eV in r²SCAN+rVV10; its class is unchecked against measurements", "r²SCAN+rVV10": -2.65, "rev-vdW-DF2": -2.48, "RPBE-D3": -2.25, "HSE06-D3": -2.67, "ωB97M-V": -2.28}], "agreement": {"margin": 0.05, "all methods": {"on_each_member's_sign": {"agree": 4, "disagree": 0}, "on_each_pair's_order": {"agree": 5, "disagree": 0, "too_close_to_tell": 1}}, "rev-vdW-DF2 against r²SCAN+rVV10": {"on_each_member's_sign": {"agree": 4, "disagree": 0}, "on_each_pair's_order": {"agree": 5, "disagree": 0, "too_close_to_tell": 1}, "mean_difference": 0.08, "mean_absolute_difference_as_percent_of_the_mean_size": 4.6, "mean_absolute_difference_in_changes_between_members_as_percent_of_their_mean_size": 18.3}, "RPBE-D3 against r²SCAN+rVV10": {"on_each_member's_sign": {"agree": 4, "disagree": 0}, "on_each_pair's_order": {"agree": 5, "disagree": 0, "too_close_to_tell": 1}, "mean_difference": 0.3, "mean_absolute_difference_as_percent_of_the_mean_size": 11.9, "mean_absolute_difference_in_changes_between_members_as_percent_of_their_mean_size": 16.8}, "HSE06-D3 against r²SCAN+rVV10": {"on_each_member's_sign": {"agree": 3, "disagree": 0}, "on_each_pair's_order": {"agree": 2, "disagree": 0, "too_close_to_tell": 1}, "mean_difference": -0.00333, "mean_absolute_difference_as_percent_of_the_mean_size": 3.0, "mean_absolute_difference_in_changes_between_members_as_percent_of_their_mean_size": 21.1}, "ωB97M-V against r²SCAN+rVV10": {"on_each_member's_sign": {"agree": 3, "disagree": 0}, "on_each_pair's_order": {"agree": 2, "disagree": 0, "too_close_to_tell": 1}, "mean_difference": 0.35, "mean_absolute_difference_as_percent_of_the_mean_size": 15.0, "mean_absolute_difference_in_changes_between_members_as_percent_of_their_mean_size": 4.4}}}]}